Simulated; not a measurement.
{"formula": "Ca2NAt", "space_group": "R-3m", "property": "effective masses", "method": {"name": "r²SCAN without spin–orbit coupling or phonons, as the bare bands' conductivity masses, averaged over each edge's carriers at 300 K", "program": "The DFT code and BoltzTraP2 26.3.1"}, "notes": ["A carrier's mass is the harmonic mean over directions.", "The distance to the next band is the least at one k-point, among the states within 0.1 eV of the edge.", "Spin–orbit coupling on its heavy atoms can change the masses markedly.", "Spin–orbit coupling splits a degenerate valence top, and can make the holes' density-of-states mass lighter.", "The remaining notes are on the crystal's structure and ground state.", "Nearly all the compounds of At from which the hull is built are copies of like elements' compounds, so a missing competing phase is likelier than usual.", "Spin–orbit coupling, left out unless a result names it, is strong in At. In our r²SCAN tests it raised four astatides' formation energies by 0.2 eV per At atom, lowered KAtF₄'s by as much, and narrowed the astatides' gaps by up to 0.9 eV.", "The gap in r²SCAN is typically 20 to 30% too narrow, by our tests.", "With spin–orbit coupling a gap in r²SCAN is usually too narrow, so it needn't be nearer the real one than the gap without."], "caution": "Some of these results are doubtful; see the notes after them.", "values": {"electron_mass_mₑ": 0.27, "electron_masses_by_direction_mₑ": {"in the ab plane": 0.32, "along c": 0.21}, "electron_density_of_states_mass_mₑ": 0.27, "effective_density_of_conduction_states_at_300_K_per_cm3": 3.5e+18, "conduction_bottom_at": "Γ", "distance_to_the_next_conduction_band_eV": 1.84, "hole_mass_mₑ": 0.67, "hole_masses_by_direction_mₑ": {"in the ab plane": 0.52, "along c": 1.5}, "hole_density_of_states_mass_mₑ": 1.2, "effective_density_of_valence_states_at_300_K_per_cm3": 3.1e+19, "valence_top_at": "Γ", "distance_to_the_next_valence_band_eV": 0.0}, "structure": {"cell": {"a": 3.851, "c": 22.293}, "sites": [["Ca", "6c", 0, 0, 0.2803], ["N", "3a", 0, 0, 0], ["At", "3b", 0, 0, 0.5]], "relaxed_in": "r²SCAN", "starting_structure": "a guess, made by putting other elements into another crystal's structure, with its cell estimated from like compounds, by learned potentials and a fit to DFT's volumes"}, "ground_state": {"method": "r²SCAN", "program": "dft", "energy_above_hull_meV_per_atom": 0, "magnetic_order": "none"}, "notes_on_the_results": {"notes": ["Two bands meet at the valence top, to within 5 meV."], "on_the_method": {"known_error": "Spin–orbit coupling takes much of this crystal's gap, so these masses can be far off, which our tests don't cover."}}, "run_times": {"this_property": ["r²SCAN single point with band energies, 6 runs (4 atoms, 100 k-points): from 8 s (bands at 66 k-points) to 21 s (bands at 320 k-points) on 4 vCPUs (Intel Xeon), summing to 94 s.", "BoltzTraP2, band interpolation and Boltzmann transport (4 atoms, 3 bands, 601 irreducible k-points): 33 s on 4 vCPUs (AMD EPYC).", "Together these used 8.5 vCPU-minutes."]}}